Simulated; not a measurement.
{"material": "Pm-3m SrTl(110) on Fm-3m PbTe(110)", "family": "metals on semiconductors and insulators", "design": {"substrate": "PbTe", "film": "SrTl", "fit": 1}, "method": "One abrupt interface between two stoichiometric slabs in vacuum, at 0 K, with the film strained to the substrate. Indices are on the axes of each space group's standard setting. Each crystal was relaxed beforehand in r²SCAN+rVV10 in VASP. The learned potential PET-MAD ranked its faces and endings, and with D3 chose the arrangement, and but for magnetic metals and some other magnets set the film's thinning and inner displacements and each slab's far face, which DFT holds as they are. r²SCAN+rVV10 in our DFT code (PAW, 480 eV, dipole correction) relaxed up to 6 Å on each side of the interface, and the same atoms of each slab alone, for up to three pairs of endings. The values are those of the pair with the highest work of separation less the cost of its two cuts, which is the potential's less what the bare slabs gain in DFT. Band edges are those of the unstrained bulk crystals in HSE06, plus any spin–orbit shift, lined up by the atoms' potentials in each slab's middle, and followed to the interface along any field there. The spin–orbit shifts of PbTe are HSE06's own, on that build. They're how far the whole zone's edges move, against the mean potential, when the coupling is turned on.", "check_against_measurements": {"summary": "The barriers were compared with published measurements on 249 pairs, whatever face was measured and with a pair's two barriers related by its measured gap, and were 0.45 eV off for electrons and 0.53 for holes (root mean square), with the largest misses on wide gaps. Their differences between two substrates under one metal beat predicting none, though for electrons only narrowly without the gaps of over 5 eV, but those between two metals on one substrate didn't: they were 0.44 eV off against 0.38, though 70% of those measured at 0.2 eV or more had the right sign. The works were compared with those of 62 pairs, mostly from liquid drops on ceramics or glass and then raised by 28% (the median by which the solid metals' calculated surface energies exceed their liquids' measured surface tensions), and were 0.76 J/m² too high on average, most of all on nitrides, SiC and diamond, and their differences were worse than predicting none (1.04 against 0.54 J/m²). The dipole is unchecked. Where two metals' barriers were calculated to differ by 0.65 eV or more, the measured difference was typically a third of that, so a ranking of metals is the calculation's, and may not hold in real contacts. The 25 electron barriers that were calculated at 0.6 eV or less, with 1.5 eV or more for holes, were 0.5 eV too low on average. About a fifth of the library was added after this comparison: most of its magnets, ordered alloys and semimetals, every crystal of over 24 atoms, and those with Pr, Nd or a noble gas. Eleven electron barriers with those metals, seven of them Cr's, were then 0.77 eV off, or 0.43 without Cr on BN, which was 2.2 eV too low. Three more were stopped unfinished.", "properties": {"electron barrier": {"bar": "missed, with an error in a change of substrate of 0.63 eV, against a bar of 0.40 and 1.31 for predicting no change", "least_change_taken_as_resolved": "0.65 eV"}, "hole barrier": {"bar": "missed, with an error in a change of substrate of 0.80 eV, against a bar of 0.40 and 1.71 for predicting no change", "least_change_taken_as_resolved": "0.8 eV"}}, "failed": {"a barrier's change between two metals on one substrate": "an error of 0.44 eV, against a bar of 0.40 and 0.38 for predicting no change", "work of separation": "an error in a change of 1.04 J/m², against a bar of 0.45 and 0.54 for predicting no change"}}, "known_limit": "Against measurements of liquid metals on crystals with a gap, this method's works of separation did worse than predicting no change. They are those of ideal, clean faces, and can be many times the measured ones, above all on diamond, SiC and nitrides. Our DFT code often warns that a k-mesh, which is shifted off Γ, lacks the crystal's symmetry. For 107 bulk crystals with that warning, the HSE06 gaps were within 0.1 eV of VASP's. Its effect on the slabs is untested.", "warnings": ["Nothing tests how far the two crystals would react in time, or whether this interface could be grown. Other faces, endings or oxygen contents can give very different values."], "caution": "Some of these results are doubtful; see the notes after them.", "substrate": {"formula": "PbTe", "space_group": "Fm-3m", "lattice_lengths_A": [6.508, 6.508, 6.508], "face": "(110)", "cells_in_the_ending": 1, "outer_planes_before_relaxing": "PbTe, PbTe at 2.3 Å", "on_the_relaxed_bare_face": "each element's outermost atom lies at a depth of 0.0 Å for Te and 0.2 Å for Pb", "hse06_gap_eV": 0.2, "r2scan_rvv10_gap_without_spin_orbit_coupling_eV": 1.03, "spin_orbit_coupling_included": true, "bare_ionisation_energy_eV": 4.74, "bare_electron_affinity_eV": 4.54}, "film": {"formula": "SrTl", "space_group": "Pm-3m", "lattice_lengths_A": [4.033, 4.033, 4.033], "face": "(110)", "cells_in_the_ending": 1, "outer_planes_before_relaxing": "SrTl, SrTl at 2.9 Å", "on_the_relaxed_bare_face": "each element's outermost atom lies at a depth of 0.0 Å for Sr and 0.2 Å for Tl", "note": "The lattice lengths are the unstrained crystal's, and the bare levels the strained film's.", "bare_work_function_eV": 3.18}, "fit": "4 cells of SrTl(110) on 3 of PbTe(110), with [001] along [1-1-2], in 89.8 Å² and 100 atoms; the film is strained by −1.2% and −1.2% in the plane and +0.7% along its normal", "values": {"electron_barrier_eV": null, "hole_barrier_eV": null, "work_of_separation_J_per_m2": 0.94, "shortest_distance_across_A": 3.23, "interface_dipole_eV": null}, "standard_errors": {"electron_barrier_eV": null, "hole_barrier_eV": null, "interface_dipole_eV": null}, "definitions": {"electron_barrier_eV": "The substrate's conduction edge less the Fermi level.", "hole_barrier_eV": "The Fermi level less the substrate's valence edge.", "work_of_separation_J_per_m2": "The energy to part the interface into two relaxed slabs, with the film still strained.", "shortest_distance_across_A": "The shortest distance between an atom of the substrate and one of the film.", "interface_dipole_eV": "How far joining raises the film's levels against the substrate's, from where a common vacuum level puts them.", "standard_errors": "Rough allowances for tied endings, a field in a slab, charge in r²SCAN's bands or a semimetal's gap on the k-mesh. They aren't statistical, and leave out the method's own error."}, "search": ["the learned potential PET-MAD, with D3's dispersion, relaxed 32 placings, and has a work of separation of 0.93 J/m² for this one", "PbTe ends, before relaxing and in one cell of its face, in PbTe, PbTe at 2.3 Å", "SrTl ends, before relaxing and in one cell of its face, in SrTl, SrTl at 2.9 Å"], "other_endings": [], "bonding": "shortest distance across 3.23 Å (Sr–Te, the film's atom first); contacts within 1.17 times their covalent radii and 0.7 Å of both atoms' shortest: Sr–Te 6.7 per nm² at 3.23–3.55 Å, Tl–Pb 2.2 per nm² at 3.29–3.31 Å, Sr–Pb 6.7 per nm² at 3.57–3.91 Å", "structure": {"cell_A": [[4.602, 6.508, 0.0], [-9.203, 6.508, 0.0], [0.0, 0.0, 50.4]], "symbols": "Pb Te Pb Te Pb Te Pb Te Pb Te Pb Te Pb Te Pb Te Pb Te Pb Te Pb Te Pb Te Pb Te Pb Te Pb Te Pb Te Pb Te Pb Te Pb Te Pb Te Pb Te Pb Te Pb Te Pb Te Pb Te Pb Te Pb Te Pb Te Pb Te Pb Te Sr Tl Sr Tl Sr Tl Sr Tl Sr Tl Sr Tl Sr Tl Sr Tl Sr Tl Sr Tl Sr Tl Sr Tl Sr Tl Sr Tl Sr Tl Sr Tl Sr Tl Sr Tl Sr Tl Sr Tl", "substrate_atoms": 60, "positions_from_the_learned_potential_A": [[-2.3, 9.92, 7.82], [-6.9, 6.44, 7.64], [-4.6, 6.51, 9.75], [-4.6, 9.74, 9.87], [-2.3, 9.76, 12.29], [-6.9, 6.51, 12.29], [-4.6, 13.02, 14.59], [-4.6, 9.76, 14.59], [-2.3, 9.76, 16.89], [-2.3, 6.51, 16.89], [-4.6, 6.51, 19.19], [-4.6, 9.76, 19.19], [-2.3, 9.76, 21.49], [-6.9, 6.51, 21.49], [-4.6, 6.51, 23.79], [-4.6, 9.76, 23.79], [-2.3, 9.76, 26.17], [-2.26, 6.51, 26.11], [-4.61, 6.52, 28.49], [-4.76, 9.71, 28.42], [2.3, 3.42, 7.82], [2.3, 6.44, 7.64], [-4.6, 13.01, 9.75], [-0.0, 3.23, 9.87], [-6.9, 9.76, 12.29], [2.3, 6.51, 12.29], [0.0, 6.51, 14.59], [0.0, 3.25, 14.59], [-6.9, 9.76, 16.89], [-6.9, 6.51, 16.89], [0.0, 0.0, 19.19], [-0.0, 3.25, 19.19], [-6.9, 9.76, 21.49], [2.3, 6.51, 21.49], [0.0, 0.0, 23.79], [0.0, 3.25, 23.79], [-6.9, 9.73, 26.1], [-6.94, 6.49, 26.11], [4.5, 6.55, 28.27], [-0.01, 3.25, 28.31], [-2.3, 3.42, 7.82], [-2.3, 6.44, 7.64], [-0.0, 6.51, 9.75], [-0.0, 9.74, 9.87], [-2.3, 3.25, 12.29], [-2.3, 6.51, 12.29], [-4.6, 6.51, 14.59], [-0.0, 9.76, 14.59], [-2.3, 3.25, 16.89], [2.3, 6.51, 16.89], [-0.0, 6.51, 19.19], [-4.6, 3.25, 19.19], [-2.3, 3.25, 21.49], [-2.3, 6.51, 21.49], [-0.0, 6.51, 23.79], [-0.0, 9.76, 23.79], [-2.3, 3.29, 26.09], [2.31, 6.5, 26.14], [0.11, 6.48, 28.26], [-4.47, 3.29, 28.42], [-6.96, 8.13, 42.76], [-3.51, 8.14, 42.5], [-4.66, 6.51, 39.71], [-5.81, 9.77, 39.92], [-6.97, 8.14, 36.9], [-3.51, 8.14, 36.9], [-4.68, 6.51, 34.15], [-5.87, 9.66, 33.97], [-7.17, 8.45, 30.66], [-3.52, 7.74, 31.33], [-2.36, 4.88, 42.76], [1.1, 4.88, 42.5], [-0.06, 3.26, 39.71], [-1.21, 6.51, 39.92], [-2.36, 4.89, 36.9], [1.09, 4.89, 36.9], [-0.05, 3.25, 33.95], [-1.29, 6.36, 33.85], [-2.11, 4.56, 30.63], [1.25, 5.26, 31.29], [-4.66, 11.39, 42.76], [-5.81, 4.88, 42.5], [-2.36, 9.76, 39.71], [-8.11, 6.51, 39.92], [-4.66, 11.39, 36.9], [-5.82, 4.89, 36.9], [-2.35, 9.76, 34.08], [-8.05, 6.62, 33.87], [-4.46, 11.19, 31.26], [-5.78, 5.27, 31.29], [-0.06, 8.13, 42.76], [-1.21, 1.63, 42.5], [2.24, 6.51, 39.71], [-3.51, 3.26, 39.92], [-0.06, 8.14, 36.9], [-1.21, 1.63, 36.9], [2.23, 6.52, 34.18], [-3.42, 3.39, 33.94], [-0.25, 8.33, 31.25], [-1.35, 1.23, 31.28]], "relaxed_positions_A": [[-2.3, 9.92, 7.82], [-6.9, 6.44, 7.64], [-4.6, 6.51, 9.75], [-4.6, 9.74, 9.87], [-2.3, 9.76, 12.29], [-6.9, 6.51, 12.29], [-4.6, 13.02, 14.59], [-4.6, 9.76, 14.59], [-2.3, 9.76, 16.89], [-2.3, 6.51, 16.89], [-4.6, 6.51, 19.19], [-4.6, 9.76, 19.19], [-2.3, 9.76, 21.49], [-6.9, 6.51, 21.49], [-4.6, 6.51, 23.79], [-4.6, 9.76, 23.79], [-2.31, 9.76, 26.16], [-2.29, 6.51, 26.11], [-4.61, 6.51, 28.5], [-4.77, 9.72, 28.41], [2.3, 3.42, 7.82], [2.3, 6.44, 7.64], [-4.6, 13.01, 9.75], [-0.0, 3.23, 9.87], [-6.9, 9.76, 12.29], [2.3, 6.51, 12.29], [0.0, 6.51, 14.59], [0.0, 3.25, 14.59], [-6.9, 9.76, 16.89], [-6.9, 6.51, 16.89], [0.0, 0.0, 19.19], [0.0, 3.25, 19.19], [-6.9, 9.76, 21.49], [2.3, 6.51, 21.49], [0.0, 0.0, 23.79], [0.0, 3.25, 23.79], [-6.91, 9.72, 26.07], [-6.92, 6.5, 26.1], [4.52, 6.57, 28.22], [-0.0, 3.25, 28.27], [-2.3, 3.42, 7.82], [-2.3, 6.44, 7.64], [-0.0, 6.51, 9.75], [-0.0, 9.74, 9.87], [-2.3, 3.25, 12.29], [-2.3, 6.51, 12.29], [-4.6, 6.51, 14.59], [0.0, 9.76, 14.59], [-2.3, 3.25, 16.89], [2.3, 6.51, 16.89], [0.0, 6.51, 19.19], [-4.6, 3.25, 19.19], [-2.3, 3.25, 21.49], [-2.3, 6.51, 21.49], [0.0, 6.51, 23.79], [0.0, 9.76, 23.79], [-2.3, 3.29, 26.07], [2.3, 6.51, 26.12], [0.07, 6.45, 28.22], [-4.46, 3.28, 28.41], [-6.95, 8.14, 42.84], [-3.49, 8.14, 42.58], [-4.65, 6.51, 39.79], [-5.79, 9.77, 40.0], [-6.95, 8.14, 36.98], [-3.5, 8.14, 36.98], [-4.66, 6.52, 34.18], [-5.85, 9.7, 34.02], [-7.19, 8.48, 30.69], [-3.53, 7.79, 31.34], [-2.35, 4.88, 42.84], [1.11, 4.88, 42.58], [-0.05, 3.26, 39.79], [-1.19, 6.52, 40.0], [-2.35, 4.89, 36.98], [1.1, 4.89, 36.98], [-0.05, 3.26, 33.99], [-1.25, 6.41, 33.9], [-2.07, 4.53, 30.66], [1.27, 5.26, 31.35], [-4.65, 11.39, 42.84], [-5.79, 4.88, 42.58], [-2.35, 9.77, 39.79], [-8.09, 6.52, 40.0], [-4.65, 11.4, 36.98], [-5.8, 4.89, 36.98], [-2.34, 9.76, 34.1], [-8.07, 6.6, 33.9], [-4.45, 11.22, 31.26], [-5.75, 5.21, 31.33], [-0.05, 8.14, 42.84], [-1.19, 1.63, 42.58], [2.25, 6.51, 39.79], [-3.49, 3.26, 40.0], [-0.05, 8.14, 36.98], [-1.2, 1.64, 36.98], [2.24, 6.52, 34.26], [-3.44, 3.36, 34.0], [-0.23, 8.31, 31.26], [-1.35, 1.25, 31.35]], "largest_force_eV_per_A": 0.027}, "notes_on_the_results": {"warnings": ["Spin–orbit coupling may close or invert PbTe's gap, so its edges may be out by a few tenths of an eV.", "The comparison with measurements had no search of the whole zone, and took every spin–orbit shift from r²SCAN, so it doesn't test how the edges of PbTe are found here."], "why_null": "Values of electron_barrier_eV, hole_barrier_eV and interface_dipole_eV that aren't known to be sound are left out."}, "run_times": ["structure search with the learned potential PET-MAD and D3 (100 atoms): 152 s on 16 vCPUs (AMD EPYC).", "r²SCAN+rVV10 potentials and edges of a bulk crystal in our DFT code (2 atoms): 8 s on 16 vCPUs (Intel Xeon).", "HSE06 band edges of a bulk crystal in our DFT code (2 atoms): 7 s on 16 vCPUs (AMD EPYC).", "r²SCAN+rVV10 relaxation of a slab in our DFT code, 3 runs (40 to 100 atoms): 33 to 254 s each on 16 vCPUs (AMD EPYC, Intel Xeon).", "r²SCAN+rVV10 single point of a slab in our DFT code, 3 runs (40 to 100 atoms): 52 to 507 s each on 16 vCPUs (Intel Xeon).", "HSE06 band edges of PbTe, at listed points and over the zone, in our DFT code (2 atoms): 8 s on 16 vCPUs (AMD EPYC).", "HSE06 band edges of PbTe over the zone, without and with spin–orbit coupling, each started from r²SCAN, in our DFT code (2 atoms): 23 s on 16 vCPUs (Intel Xeon)."]}